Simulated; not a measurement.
{"material": "C2/c Bi₂Ti₄O₁₁(100) on Fd-3m MgIn₂S₄(100)", "family": "junctions of semiconductors and insulators", "design": {"substrate": "MgIn2S4", "film": "Bi2Ti4O11", "fit": 1}, "method": "One abrupt interface between two stoichiometric slabs in vacuum, at 0 K, with the film strained to the substrate. Indices are on the axes of each space group's standard setting. Each crystal was relaxed beforehand in r²SCAN+rVV10 in VASP. The learned potential PET-MAD ranked its faces and endings, and with D3 chose the arrangement, and but for magnetic metals and some other magnets set the film's thinning and inner displacements and each slab's far face, which DFT holds as they are. r²SCAN+rVV10 in our DFT code (PAW, 480 eV, dipole correction) relaxed up to 6 Å on each side of the interface, and the same atoms of each slab alone, for up to three pairs of endings. The values are those of the pair with the highest work of separation less the cost of its two cuts, which is the potential's less what the bare slabs gain in DFT. Band edges are those of the unstrained bulk crystals in HSE06, plus any spin–orbit shift from r²SCAN in VASP, lined up by the atoms' potentials in each slab's middle, and followed to the interface along any field there.", "check_against_measurements": {"summary": "The valence offsets were compared with published measurements on 103 pairs, whatever face was measured, and the conduction offsets on 40, many of them derived from measured gaps. They were 0.91 and 0.93 eV off (root mean square). Half of the valence offsets were within 0.38 eV, but 19 missed by over 1 eV, and the worst by 3.9 eV. Sorted afterwards, those with a face that is said to be made neutral by a partly filled plane, or with a warning of a field, did no better than predicting no change, and those with a gap of over 6 eV were about 1.2 eV off. The work and the dipole are unchecked. About a fifth of the library was added after this comparison: most of its magnets, ordered alloys and semimetals, every crystal of over 24 atoms, and those with Pr, Nd or a noble gas.", "properties": {"valence offset": {"bar": "missed, with a mean error in a change of 0.92 eV, against a bar of 0.35 and 1.76 for predicting no change", "least_change_taken_as_resolved": "0.95 eV"}, "conduction offset": {"bar": "missed, with a mean error in a change of 0.70 eV, against a bar of 0.35 and 1.42 for predicting no change", "least_change_taken_as_resolved": "0.95 eV"}}}, "known_limit": "Our DFT code often warns that a k-mesh, which is shifted off Γ, lacks the crystal's symmetry. For 107 bulk crystals with that warning, the HSE06 gaps were within 0.1 eV of VASP's. Its effect on the slabs is untested.", "warnings": ["Only those faces of Bi₂Ti₄O₁₁ that have small cells were tried, so it may have one of lower energy.", "Nothing tests how far the two crystals would react in time, or whether this interface could be grown. Other faces, endings or oxygen contents can give very different values."], "caution": "Some of these results are doubtful; see the notes after them.", "substrate": {"formula": "MgIn2S4", "space_group": "Fd-3m", "lattice_lengths_A": [10.764, 10.764, 10.764], "face": "(100)", "cells_in_the_ending": 1, "outer_planes_before_relaxing": "InS₂, Mg at 1.4 Å, In₂S₄ at 2.8 Å (the cut goes through a plane of In₂S₄, and leaves it partly filled, with InS₂)", "on_the_relaxed_bare_face": "each element's outermost atom lies at a depth of 0.0 Å for S, 0.8 Å for In and 2.1 Å for Mg", "hse06_gap_eV": 2.73, "r2scan_rvv10_gap_without_spin_orbit_coupling_eV": 2.16, "spin_orbit_coupling_included": true, "bare_ionisation_energy_eV": 7.51, "bare_electron_affinity_eV": 4.79}, "film": {"formula": "Bi2Ti4O11", "space_group": "C2/c", "lattice_lengths_A": [14.6, 3.801, 14.941], "face": "(100)", "cells_in_the_ending": 1, "outer_planes_before_relaxing": "BiO, O at 0.8 Å, O at 1.3 Å, BiO at 2.1 Å (the cut goes through a plane of Bi₂O₂, and leaves it partly filled, with BiO)", "on_the_relaxed_bare_face": "each element's outermost atom lies at a depth of 0.0 Å for O, 0.1 Å for Bi and 2.4 Å for Ti", "note": "The lattice lengths are the unstrained crystal's, and the bare levels the strained film's.", "hse06_gap_eV": 3.56, "r2scan_rvv10_gap_without_spin_orbit_coupling_eV": 2.52, "spin_orbit_coupling_included": true, "bare_ionisation_energy_eV": 7.04, "bare_electron_affinity_eV": 3.49}, "fit": "2 cells of Bi₂Ti₄O₁₁(100) on 2 of MgIn₂S₄(100), with [010] along [011], in 115.9 Å² and 302 atoms; the film is strained by +1.9% and +0.1% in the plane and −0.4% along its normal", "values": {"valence_offset_eV": -0.74, "conduction_offset_eV": 0.09, "work_of_separation_J_per_m2": 0.27, "shortest_distance_across_A": 2.17, "interface_dipole_eV": -1.21, "alignment": "between types I and II, as the two conduction edges are nearly level"}, "standard_errors": {}, "definitions": {"valence_offset_eV": "The film's valence edge less the substrate's.", "conduction_offset_eV": "The film's conduction edge less the substrate's.", "work_of_separation_J_per_m2": "The energy to part the interface into two relaxed slabs, with the film still strained.", "shortest_distance_across_A": "The shortest distance between an atom of the substrate and one of the film.", "interface_dipole_eV": "How far joining raises the film's levels against the substrate's, from where a common vacuum level puts them."}, "search": ["the learned potential PET-MAD, with D3's dispersion, relaxed 32 placings, and has a work of separation of 0.29 J/m² for this one", "MgIn₂S₄ ends, before relaxing and in one cell of its face, in InS₂, Mg at 1.4 Å, In₂S₄ at 2.8 Å (the cut goes through a plane of In₂S₄, and leaves it partly filled, with InS₂)", "Bi₂Ti₄O₁₁ ends, before relaxing and in one cell of its face, in BiO, O at 0.8 Å, O at 1.3 Å, BiO at 2.1 Å (the cut goes through a plane of Bi₂O₂, and leaves it partly filled, with BiO)"], "other_endings": [], "bonding": "shortest distance across 2.17 Å (O–In, the film's atom first); contacts within 1.17 times their covalent radii and 0.7 Å of both atoms' shortest: O–In 1.7 per nm² at 2.17–2.18 Å, Bi–S 0.9 per nm² at 2.66 Å", "structure": {"cell_A": [[7.612, 0.0, 0.0], [0.0, 15.223, 0.0], [0.0, 0.0, 60.48]], "symbols": "S In S Mg S S In In S S Mg S S In In S S Mg S S In In S S Mg S S In In S S Mg S S In In S S Mg S S In In S S Mg S In S S In S Mg S S In In S S Mg S S In In S S Mg S S In In S S Mg S S In In S S Mg S S In In S S Mg S S In In S S Mg S In S Bi O O O O Bi Ti Ti O O O O Ti Ti O O O O O O Ti Ti O O O O Ti Ti Bi Bi O O O O O O O O Bi Bi Ti Ti O O O O Ti Ti O O O O O O Ti Ti O O O O Ti Ti Bi Bi O O O O O O O O Bi Bi Ti Ti O O O O Ti Ti O O O O O O Ti Ti O O O O Ti Ti Bi O O O O Bi Bi O O O O Bi Ti Ti O O O O Ti Ti O O O O O O Ti Ti O O O O Ti Ti Bi Bi O O O O O O O O Bi Bi Ti Ti O O O O Ti Ti O O O O O O Ti Ti O O O O Ti Ti Bi Bi O O O O O O O O Bi Bi Ti Ti O O O O Ti Ti O O O O O O Ti Ti O O O O Ti Ti Bi O O O O Bi", "substrate_atoms": 98, "positions_from_the_learned_potential_A": [[5.64, 0.52, 7.84], [3.84, 1.77, 8.61], [2.02, 3.24, 8.28], [6.57, 0.06, 9.97], [3.93, 5.58, 10.73], [3.9, 1.94, 11.14], [1.96, 3.84, 10.72], [5.65, 3.88, 11.34], [7.51, 2.09, 11.09], [7.6, 5.63, 10.98], [3.84, 15.0, 12.38], [5.9, 3.85, 13.82], [1.86, 3.84, 13.47], [0.11, 5.74, 13.66], [0.07, 1.94, 13.67], [1.84, 0.02, 13.75], [5.88, 15.21, 13.75], [3.81, 3.81, 15.02], [0.0, 1.8, 16.29], [0.0, 5.81, 16.29], [5.71, -0.0, 16.37], [1.9, -0.0, 16.37], [3.81, 5.81, 16.44], [3.81, 1.8, 16.44], [7.61, 3.81, 17.71], [2.01, -0.0, 18.99], [5.61, -0.0, 18.99], [3.81, 1.9, 19.06], [3.81, 5.71, 19.06], [5.61, 3.81, 19.13], [2.01, 3.81, 19.13], [0.0, 0.0, 20.4], [3.77, 5.6, 21.65], [3.83, 2.09, 21.69], [1.85, 3.89, 21.78], [5.7, 3.92, 21.78], [7.58, 2.09, 21.65], [7.57, 5.68, 22.0], [3.84, 7.56, 22.99], [5.79, 3.85, 24.48], [1.7, 3.77, 24.43], [0.03, 5.92, 24.83], [7.52, 1.92, 24.14], [1.84, 7.75, 24.41], [5.87, 0.11, 24.67], [3.76, 2.81, 25.46], [0.08, 6.01, 27.31], [1.47, 7.82, 28.04], [3.5, 1.71, 27.57], [5.64, 8.13, 7.84], [3.84, 9.38, 8.61], [2.02, 10.85, 8.28], [6.57, 7.67, 9.97], [3.93, 13.19, 10.73], [3.9, 9.56, 11.14], [1.96, 11.46, 10.72], [5.65, 11.49, 11.34], [7.51, 9.7, 11.09], [7.6, 13.24, 10.98], [3.84, 7.39, 12.38], [5.9, 11.46, 13.82], [1.86, 11.46, 13.47], [0.11, 13.35, 13.66], [0.07, 9.55, 13.67], [1.84, 7.64, 13.75], [5.88, 7.59, 13.75], [3.81, 11.42, 15.02], [0.0, 9.41, 16.29], [0.0, 13.42, 16.29], [5.71, 7.61, 16.37], [1.9, 7.61, 16.37], [3.81, 13.42, 16.44], [3.81, 9.41, 16.44], [7.61, 11.42, 17.71], [2.01, 7.61, 18.99], [5.61, 7.61, 18.99], [3.81, 9.51, 19.06], [3.81, 13.32, 19.06], [5.61, 11.42, 19.13], [2.01, 11.42, 19.13], [-0.0, 7.61, 20.4], [3.81, 13.25, 21.67], [3.82, 9.65, 21.68], [1.91, 11.46, 21.76], [5.69, 11.49, 21.78], [7.57, 9.72, 21.57], [7.61, 13.26, 21.9], [4.04, 0.04, 23.03], [5.83, 11.38, 24.44], [1.82, 11.3, 24.31], [7.6, 13.37, 24.52], [7.59, 9.45, 24.06], [1.88, 0.15, 24.26], [5.69, 7.86, 24.58], [3.8, 9.86, 25.07], [0.63, 13.41, 26.95], [2.15, 0.01, 26.76], [3.37, 9.2, 27.33], [0.28, 0.3, 52.53], [6.26, 1.73, 52.64], [6.37, 14.06, 51.85], [0.68, 4.3, 51.44], [0.58, 1.28, 50.66], [6.05, 2.8, 50.84], [0.6, 5.63, 50.17], [6.32, 13.56, 50.1], [0.63, 13.8, 49.95], [6.34, 6.13, 50.24], [0.63, 7.57, 49.36], [6.33, 15.21, 49.11], [0.62, 0.19, 48.78], [6.34, 7.7, 48.85], [0.63, 4.54, 48.78], [6.34, 11.97, 49.13], [0.72, 1.89, 48.05], [6.3, 9.39, 48.14], [6.33, 6.76, 47.35], [0.63, 14.51, 47.24], [6.34, 11.15, 47.54], [0.62, 3.51, 47.24], [6.35, 3.73, 46.91], [0.63, 11.43, 47.1], [6.33, 12.79, 46.09], [0.65, 5.17, 46.09], [6.37, 5.48, 45.98], [0.6, 13.09, 45.98], [6.04, 0.87, 45.5], [0.94, 8.49, 45.5], [6.38, 9.97, 45.43], [0.59, 2.36, 45.43], [6.28, 7.04, 44.74], [0.69, 14.66, 44.74], [6.4, 4.57, 44.18], [0.58, 12.18, 44.18], [6.3, 1.65, 43.49], [0.67, 9.26, 43.49], [6.65, 10.75, 43.42], [0.33, 3.14, 43.42], [6.3, 6.13, 42.95], [0.66, 13.75, 42.95], [6.35, 14.05, 42.84], [0.62, 6.44, 42.84], [6.33, 7.87, 41.97], [0.64, 0.26, 41.97], [6.34, 0.5, 41.61], [0.63, 8.11, 41.61], [6.34, 4.82, 41.62], [0.63, 12.43, 41.62], [6.43, 2.2, 40.82], [0.54, 9.81, 40.82], [0.63, 7.19, 40.05], [6.34, 14.8, 40.05], [0.63, 11.52, 40.05], [6.34, 3.91, 40.05], [0.64, 4.14, 39.7], [6.33, 11.75, 39.7], [0.62, 13.19, 38.83], [6.36, 5.58, 38.83], [0.66, 5.88, 38.72], [6.31, 13.5, 38.72], [0.33, 1.28, 38.24], [6.65, 8.89, 38.24], [0.67, 10.37, 38.16], [6.3, 2.76, 38.16], [0.57, 7.44, 37.48], [6.4, 15.06, 37.48], [0.69, 4.97, 36.92], [6.28, 12.58, 36.92], [0.59, 2.05, 36.23], [6.38, 9.66, 36.23], [0.94, 11.15, 36.16], [6.04, 3.54, 36.16], [0.6, 6.54, 35.68], [6.37, 14.15, 35.69], [0.64, 14.35, 35.44], [6.32, 6.81, 35.65], [0.62, 8.27, 34.73], [6.35, 0.59, 34.57], [0.64, 0.9, 34.13], [6.34, 8.49, 34.44], [0.59, 5.27, 34.32], [6.23, 12.62, 34.51], [0.63, 2.64, 33.54], [6.27, 10.04, 33.49], [6.27, 7.36, 32.98], [0.72, 0.13, 32.52], [6.44, 11.85, 32.93], [0.54, 4.34, 32.81], [6.26, 4.42, 32.33], [0.71, 12.08, 32.7], [6.39, 13.51, 31.98], [0.52, 5.86, 31.45], [6.27, 6.41, 31.5], [0.71, 13.72, 31.66], [0.73, 9.21, 31.06], [6.66, 10.82, 30.97], [6.27, 7.88, 30.39], [0.45, 13.38, 29.94], [0.81, 9.68, 28.98], [6.37, 12.21, 29.15], [4.08, 0.3, 52.53], [2.46, 1.73, 52.64], [2.56, 14.06, 51.85], [4.49, 4.3, 51.44], [4.39, 1.28, 50.66], [2.24, 2.8, 50.84], [4.41, 5.63, 50.17], [2.52, 13.56, 50.1], [4.43, 13.8, 49.95], [2.53, 6.13, 50.24], [4.43, 7.57, 49.36], [2.53, 15.21, 49.11], [4.42, 0.19, 48.78], [2.53, 7.7, 48.85], [4.43, 4.54, 48.78], [2.54, 11.97, 49.13], [4.53, 1.89, 48.05], [2.5, 9.39, 48.14], [2.53, 6.76, 47.35], [4.44, 14.51, 47.24], [2.54, 11.15, 47.54], [4.43, 3.51, 47.24], [2.54, 3.73, 46.91], [4.43, 11.43, 47.1], [2.52, 12.79, 46.09], [4.45, 5.17, 46.09], [2.57, 5.48, 45.98], [4.4, 13.09, 45.98], [2.23, 0.87, 45.5], [4.74, 8.49, 45.5], [2.58, 9.97, 45.43], [4.4, 2.36, 45.43], [2.48, 7.04, 44.74], [4.49, 14.66, 44.74], [2.59, 4.57, 44.18], [4.38, 12.18, 44.18], [2.5, 1.65, 43.49], [4.48, 9.26, 43.49], [2.84, 10.75, 43.42], [4.13, 3.14, 43.42], [2.5, 6.13, 42.95], [4.47, 13.75, 42.95], [2.55, 14.05, 42.84], [4.42, 6.44, 42.84], [2.53, 7.87, 41.97], [4.45, 0.26, 41.97], [2.53, 0.5, 41.61], [4.43, 8.11, 41.61], [2.54, 4.82, 41.62], [4.43, 12.43, 41.62], [2.63, 2.2, 40.82], [4.34, 9.81, 40.82], [4.44, 7.19, 40.05], [2.54, 14.8, 40.05], [4.44, 11.52, 40.05], [2.54, 3.91, 40.05], [4.45, 4.14, 39.7], [2.53, 11.75, 39.7], [4.42, 13.19, 38.83], [2.55, 5.58, 38.83], [4.47, 5.88, 38.72], [2.5, 13.5, 38.72], [4.13, 1.28, 38.24], [2.84, 8.89, 38.24], [4.48, 10.37, 38.16], [2.49, 2.76, 38.16], [4.38, 7.44, 37.48], [2.59, 15.06, 37.48], [4.49, 4.97, 36.92], [2.48, 12.58, 36.92], [4.4, 2.05, 36.23], [2.58, 9.66, 36.23], [4.74, 11.15, 36.16], [2.23, 3.54, 36.16], [4.4, 6.54, 35.68], [2.57, 14.15, 35.69], [4.45, 14.47, 35.5], [2.51, 6.81, 35.59], [4.42, 8.28, 34.75], [2.52, 0.61, 34.61], [4.43, 0.87, 34.15], [2.54, 8.49, 34.39], [4.4, 5.27, 34.31], [2.72, 12.73, 34.39], [4.41, 2.63, 33.54], [2.52, 10.11, 33.61], [2.51, 7.53, 32.78], [4.42, 0.06, 32.55], [2.63, 11.82, 32.85], [4.39, 4.31, 32.81], [2.47, 4.48, 32.28], [4.52, 11.88, 32.35], [2.63, 13.4, 31.65], [4.38, 5.87, 31.37], [2.48, 6.32, 31.46], [4.53, 13.73, 31.56], [4.84, 9.58, 31.09], [2.42, 10.6, 30.96], [2.19, 7.43, 30.03], [4.87, 13.6, 29.8], [4.61, 10.77, 29.39], [2.53, 11.19, 28.87]], "relaxed_positions_A": [[5.64, 0.52, 7.84], [3.84, 1.77, 8.61], [2.02, 3.24, 8.28], [6.57, 0.06, 9.97], [3.93, 5.58, 10.73], [3.9, 1.94, 11.14], [1.96, 3.84, 10.72], [5.65, 3.88, 11.34], [7.51, 2.09, 11.09], [7.6, 5.63, 10.98], [3.84, 15.0, 12.38], [5.9, 3.85, 13.82], [1.86, 3.84, 13.47], [0.11, 5.74, 13.66], [0.07, 1.94, 13.67], [1.84, 0.02, 13.75], [5.88, 15.21, 13.75], [3.81, 3.81, 15.02], [0.0, 1.8, 16.29], [0.0, 5.81, 16.29], [5.71, 0.0, 16.37], [1.9, 0.0, 16.37], [3.81, 5.81, 16.44], [3.81, 1.8, 16.44], [7.61, 3.81, 17.71], [2.01, 0.0, 18.99], [5.61, 0.0, 18.99], [3.81, 1.9, 19.06], [3.81, 5.71, 19.06], [5.61, 3.81, 19.13], [2.01, 3.81, 19.13], [0.0, 0.0, 20.4], [3.77, 5.59, 21.65], [3.82, 2.08, 21.7], [1.84, 3.88, 21.78], [5.7, 3.91, 21.78], [7.57, 2.08, 21.67], [7.57, 5.68, 22.0], [3.85, 7.55, 22.99], [5.78, 3.85, 24.49], [1.68, 3.78, 24.43], [0.02, 5.91, 24.82], [7.5, 1.91, 24.17], [1.84, 7.75, 24.4], [5.87, 0.09, 24.69], [3.72, 2.97, 25.56], [0.13, 5.97, 27.31], [1.45, 7.82, 28.04], [3.4, 1.8, 27.61], [5.64, 8.13, 7.84], [3.84, 9.38, 8.61], [2.02, 10.85, 8.28], [6.57, 7.67, 9.97], [3.93, 13.19, 10.73], [3.9, 9.56, 11.14], [1.96, 11.46, 10.72], [5.65, 11.49, 11.34], [7.51, 9.7, 11.09], [7.6, 13.24, 10.98], [3.84, 7.39, 12.38], [5.9, 11.46, 13.82], [1.86, 11.46, 13.47], [0.11, 13.35, 13.66], [0.07, 9.55, 13.67], [1.84, 7.64, 13.75], [5.88, 7.59, 13.75], [3.81, 11.42, 15.02], [0.0, 9.41, 16.29], [0.0, 13.42, 16.29], [5.71, 7.61, 16.37], [1.9, 7.61, 16.37], [3.81, 13.42, 16.44], [3.81, 9.41, 16.44], [7.61, 11.42, 17.71], [2.01, 7.61, 18.99], [5.61, 7.61, 18.99], [3.81, 9.51, 19.06], [3.81, 13.32, 19.06], [5.61, 11.42, 19.13], [2.01, 11.42, 19.13], [0.0, 7.61, 20.4], [3.81, 13.25, 21.68], [3.82, 9.65, 21.69], [1.91, 11.46, 21.76], [5.69, 11.48, 21.79], [7.58, 9.71, 21.58], [7.6, 13.26, 21.9], [4.04, 0.04, 23.05], [5.82, 11.37, 24.45], [1.82, 11.31, 24.32], [7.61, 13.38, 24.52], [7.59, 9.46, 24.07], [1.88, 0.15, 24.27], [5.7, 7.84, 24.58], [3.78, 9.85, 25.07], [0.63, 13.44, 26.96], [2.12, 0.06, 26.77], [3.37, 9.17, 27.34], [0.28, 0.29, 52.52], [6.27, 1.72, 52.64], [6.37, 14.05, 51.85], [0.68, 4.29, 51.43], [0.58, 1.27, 50.66], [6.05, 2.79, 50.84], [0.6, 5.62, 50.17], [6.33, 13.55, 50.1], [0.63, 13.79, 49.95], [6.34, 6.12, 50.24], [0.63, 7.56, 49.36], [6.34, 15.2, 49.1], [0.62, 0.19, 48.78], [6.34, 7.69, 48.85], [0.63, 4.53, 48.77], [6.34, 11.97, 49.13], [0.72, 1.88, 48.05], [6.3, 9.38, 48.14], [6.33, 6.75, 47.35], [0.63, 14.5, 47.23], [6.34, 11.15, 47.54], [0.62, 3.5, 47.24], [6.35, 3.72, 46.91], [0.63, 11.42, 47.1], [6.33, 12.78, 46.09], [0.65, 5.17, 46.09], [6.37, 5.47, 45.98], [0.6, 13.09, 45.98], [6.04, 0.87, 45.5], [0.94, 8.48, 45.5], [6.38, 9.96, 45.42], [0.59, 2.35, 45.42], [6.28, 7.03, 44.74], [0.69, 14.65, 44.74], [6.4, 4.56, 44.18], [0.58, 12.17, 44.18], [6.3, 1.64, 43.49], [0.67, 9.25, 43.49], [6.65, 10.74, 43.42], [0.33, 3.13, 43.42], [6.31, 6.12, 42.94], [0.66, 13.74, 42.95], [6.35, 14.04, 42.84], [0.62, 6.43, 42.84], [6.33, 7.87, 41.96], [0.64, 0.25, 41.96], [6.34, 0.49, 41.61], [0.63, 8.1, 41.61], [6.34, 4.81, 41.61], [0.63, 12.42, 41.61], [6.43, 2.19, 40.82], [0.54, 9.8, 40.82], [0.63, 7.18, 40.05], [6.35, 14.79, 40.05], [0.63, 11.51, 40.05], [6.34, 3.9, 40.05], [0.64, 4.13, 39.69], [6.33, 11.74, 39.69], [0.62, 13.18, 38.82], [6.36, 5.57, 38.82], [0.66, 5.87, 38.72], [6.31, 13.49, 38.72], [0.33, 1.27, 38.24], [6.65, 8.88, 38.24], [0.67, 10.36, 38.16], [6.3, 2.75, 38.16], [0.58, 7.43, 37.48], [6.4, 15.05, 37.48], [0.69, 4.96, 36.92], [6.29, 12.57, 36.92], [0.59, 2.04, 36.23], [6.38, 9.65, 36.23], [0.94, 11.14, 36.16], [6.04, 3.53, 36.15], [0.6, 6.53, 35.68], [6.37, 14.14, 35.68], [0.64, 14.34, 35.44], [6.32, 6.81, 35.64], [0.63, 8.27, 34.72], [6.36, 0.59, 34.58], [0.64, 0.9, 34.15], [6.34, 8.48, 34.43], [0.59, 5.26, 34.31], [6.23, 12.61, 34.52], [0.64, 2.65, 33.55], [6.26, 10.04, 33.49], [6.28, 7.36, 32.97], [0.73, 0.13, 32.54], [6.45, 11.86, 32.92], [0.54, 4.34, 32.8], [6.26, 4.43, 32.33], [0.72, 12.09, 32.71], [6.4, 13.51, 31.98], [0.52, 5.84, 31.45], [6.27, 6.4, 31.48], [0.72, 13.73, 31.66], [0.76, 9.2, 31.07], [6.67, 10.84, 30.98], [6.26, 7.88, 30.39], [0.44, 13.37, 29.95], [0.81, 9.68, 29.0], [6.39, 12.18, 29.15], [4.08, 0.29, 52.52], [2.46, 1.72, 52.64], [2.56, 14.05, 51.85], [4.49, 4.29, 51.43], [4.39, 1.27, 50.66], [2.24, 2.79, 50.84], [4.41, 5.62, 50.17], [2.52, 13.55, 50.1], [4.44, 13.79, 49.95], [2.53, 6.12, 50.24], [4.43, 7.56, 49.36], [2.53, 15.2, 49.1], [4.42, 0.19, 48.78], [2.54, 7.69, 48.85], [4.43, 4.53, 48.77], [2.54, 11.97, 49.13], [4.53, 1.88, 48.05], [2.5, 9.38, 48.14], [2.53, 6.75, 47.35], [4.44, 14.5, 47.23], [2.54, 11.15, 47.54], [4.43, 3.5, 47.24], [2.54, 3.72, 46.91], [4.43, 11.42, 47.1], [2.52, 12.78, 46.09], [4.45, 5.17, 46.09], [2.57, 5.47, 45.98], [4.4, 13.09, 45.98], [2.23, 0.87, 45.5], [4.75, 8.48, 45.5], [2.58, 9.96, 45.42], [4.4, 2.35, 45.42], [2.48, 7.03, 44.74], [4.5, 14.65, 44.74], [2.59, 4.56, 44.18], [4.38, 12.17, 44.18], [2.5, 1.64, 43.49], [4.48, 9.25, 43.49], [2.84, 10.74, 43.42], [4.14, 3.13, 43.42], [2.5, 6.12, 42.94], [4.47, 13.74, 42.95], [2.55, 14.04, 42.84], [4.42, 6.43, 42.84], [2.53, 7.87, 41.96], [4.45, 0.25, 41.96], [2.53, 0.49, 41.61], [4.44, 8.1, 41.61], [2.54, 4.81, 41.61], [4.43, 12.42, 41.61], [2.63, 2.19, 40.82], [4.35, 9.8, 40.82], [4.44, 7.18, 40.05], [2.54, 14.79, 40.05], [4.44, 11.51, 40.05], [2.54, 3.9, 40.05], [4.45, 4.13, 39.69], [2.53, 11.74, 39.69], [4.43, 13.18, 38.82], [2.55, 5.57, 38.82], [4.47, 5.87, 38.72], [2.5, 13.49, 38.72], [4.13, 1.27, 38.24], [2.84, 8.88, 38.24], [4.48, 10.36, 38.16], [2.5, 2.75, 38.16], [4.38, 7.43, 37.48], [2.59, 15.05, 37.48], [4.5, 4.96, 36.92], [2.48, 12.57, 36.92], [4.4, 2.04, 36.23], [2.58, 9.65, 36.23], [4.75, 11.14, 36.16], [2.23, 3.53, 36.15], [4.4, 6.53, 35.68], [2.57, 14.14, 35.68], [4.46, 14.47, 35.52], [2.51, 6.8, 35.59], [4.42, 8.27, 34.75], [2.53, 0.62, 34.64], [4.43, 0.87, 34.17], [2.54, 8.49, 34.4], [4.41, 5.26, 34.31], [2.73, 12.74, 34.38], [4.4, 2.63, 33.54], [2.52, 10.12, 33.62], [2.5, 7.53, 32.78], [4.41, 0.04, 32.58], [2.64, 11.82, 32.84], [4.39, 4.31, 32.81], [2.47, 4.49, 32.29], [4.53, 11.89, 32.34], [2.63, 13.39, 31.63], [4.38, 5.86, 31.38], [2.49, 6.32, 31.46], [4.54, 13.72, 31.55], [4.86, 9.56, 31.1], [2.42, 10.6, 30.98], [2.17, 7.45, 30.05], [4.89, 13.57, 29.8], [4.61, 10.75, 29.41], [2.54, 11.18, 28.88]], "largest_force_eV_per_A": 0.06}, "notes_on_the_results": {"warnings": ["MgIn₂S₄'s bare levels, and so the dipole, are those of its partly filled plane, and may be far from a real surface's. So may the line-up, where the crystals hardly bond.", "Bi₂Ti₄O₁₁'s bare levels, and so the dipole, are those of its partly filled plane, and may be far from a real surface's. So may the line-up, where the crystals hardly bond.", "The joined cell has rearranged, moving an atom of Mg in MgIn₂S₄ by 1.7 Å, and another search could end elsewhere."]}, "run_times": ["structure search with the learned potential PET-MAD and D3 (302 atoms): 955 s on 16 vCPUs (AMD EPYC).", "r²SCAN+rVV10 potentials and edges of a bulk crystal in our DFT code, 2 runs (14 to 34 atoms): 9 to 15 s each on 16 vCPUs (AMD EPYC).", "HSE06 band edges of a bulk crystal in our DFT code (14 atoms): 21 s on 16 vCPUs (Intel Xeon).", "HSE06 band edges of a bulk crystal in our DFT code (34 atoms): 14 s on 60 vCPUs (AMD EPYC).", "r²SCAN+rVV10 relaxation of a slab in our DFT code, 3 runs (98 to 302 atoms): 107 to 1,063 s each on 16 vCPUs (Intel Xeon).", "r²SCAN+rVV10 single point of a slab in our DFT code (302 atoms): 498 s on 60 vCPUs (AMD EPYC).", "r²SCAN+rVV10 single point of a slab in our DFT code, 2 runs (98 to 204 atoms): 82 to 232 s each on 16 vCPUs (AMD EPYC, Intel Xeon)."]}